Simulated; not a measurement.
{"title": "Ordered monolayers of R–COOH (R = 1H,1H,2H,2H-perfluorohexyl) on bare monoclinic ZrO₂(-111)", "method": "Plane-wave PAW DFT in VASP 6.6.1, at 0 K with no vibrations. rev-vdW-DF2 relaxed the structures, and r²SCAN+rVV10, optB88-vdW and BEEF-vdW are single points on those. The three vdW-DFs use VASP's recommended PAW datasets at 500 eV, and r²SCAN+rVV10 harder ones at 600 eV. The single points have real-space projectors, a dipole correction and on a metal a finer mesh of k-points than the relaxations. Smearing is Gaussian, of 0.15 eV on a metal and otherwise 0.03, and energies are extrapolated to none. At each density, rigid molecules with extended chains were packed from random starts, the learned potential PET-MAD-S with D3 relaxed and varied the best of those, and DFT relaxed the lowest few. The free molecule is the lowest of up to four conformers, with its chain extended. A second search on the potential began from the lowest arrangements of the heads and their protons that it had found with ethyl tails.", "known_errors": "This kind of calculation missed our marks against measured monolayers, each of which was compared at its measured density, or else at the one with the lowest energy per molecule. For 33 layers the change of work function was off by 0.5 to 0.6 eV (69 to 87%, by the functional), mostly too negative, which is about as poor as guessing one value. Only 8 of those were measured from a clean face, and there rev-vdW-DF2 was off by 0.4 eV (56%). The tilts of 22 were off by 23° (109%), mostly too large. The thicknesses of 13 were off by 18%, and the densities of 18 by 19%, both mostly too small. The energies are unchecked. A second, harder search of 55 random layers found a packing over 0.1 eV lower for 3 of them, by up to 0.3 eV (16%). It moved their changes of work function, which depend strongly on the packing, by about 0.14 eV (12%) on average, and by up to 1.6 eV. Finer k-points moved 16 layers' energies by at most 0.02 eV (0.3% on average). The layer is a perfect crystal with at most three molecules in its cell, on a flat face. So small a cell can space the heads unevenly, which overstates a layer's crowding. A real layer has disordered chains, domains and pinholes, and may rebuild the face, as thiolates do on Cu, Ag and Au by binding adatoms. The search started from the stated form of the head, with acidic protons free to move, so another form may be lower. No barrier to forming the layer, or to its falling apart, was calculated. The energies leave out the entropy that a gas loses on binding, and any solvent, so they don't by themselves say which density forms. ", "face": {"name": "bare monoclinic ZrO₂(-111)", "made": "The slab was cut from the bulk crystal, with 3 trilayers, of which the lowest is held. Its back is bare and relaxed. It keeps the lattice constants of r²SCAN+rVV10, and was relaxed again in each layer's own cell."}, "molecule": {"formula": "C₇H₅F₉O₂", "smiles": "OC(=O)CCC(F)(F)C(F)(F)C(F)(F)C(F)(F)F", "R": "1H,1H,2H,2H-perfluorohexyl"}, "equation": "R–COOH → RCOO* + H*", "notation": "* marks what is on the face, and a negative energy is downhill from the clean face and the gas. The H* is on one of the face's anions. A tilt is from the face's normal, and the thickness runs from the clean face's highest atom to each molecule's highest, both other than H, and is averaged over the cell's molecules. The change of work function is that of the vacuum level over the face, against that under the slab. It leaves out band bending.", "layers": [{"molecules_per_nm²": 3.38, "area_per_molecule_Å²": 29.6, "molecules_in_the_cell": 3, "k_points": "2×2", "energy_of_the_equation_per_molecule_eV": {"rev-vdW-DF2": -2.51, "r²SCAN+rVV10": -2.85, "optB88-vdW": -2.89, "BEEF-vdW": -2.24}, "energy_per_area_in_rev-vdW-DF2_eV_per_nm²": -8.5, "change_of_work_function_eV": {"rev-vdW-DF2": 0.15, "r²SCAN+rVV10": 0.18, "optB88-vdW": 0.17, "BEEF-vdW": 0.27}, "tilt_of_each_tail_degrees": [40, 38, 35], "thickness_Å": 8.8, "gauche_bonds_within_the_cell's_tails": 1, "each_molecule's_bonds_to_the_face_Å": ["O–Zr 2.24, O–Zr 2.29", "O–Zr 2.20, O–Zr 2.30", "O–Zr 2.23, O–Zr 2.25"], "packings_relaxed_with_the_potential": 478, "DFT's_other_packings_above_it_eV_per_molecule": [0.04, 0.11]}, {"molecules_per_nm²": 2.25, "area_per_molecule_Å²": 44.3, "molecules_in_the_cell": 1, "k_points": "3×3", "energy_of_the_equation_per_molecule_eV": {"rev-vdW-DF2": -2.76, "r²SCAN+rVV10": -3.11, "optB88-vdW": -3.14, "BEEF-vdW": -2.33}, "energy_per_area_in_rev-vdW-DF2_eV_per_nm²": -6.2, "change_of_work_function_eV": {"rev-vdW-DF2": -0.68, "r²SCAN+rVV10": -0.67, "optB88-vdW": -0.68, "BEEF-vdW": -0.61}, "tilt_of_each_tail_degrees": [62], "thickness_Å": 6.8, "gauche_bonds_within_the_cell's_tails": 0, "each_molecule's_bonds_to_the_face_Å": ["O–Zr 2.21, O–Zr 2.22"], "packings_relaxed_with_the_potential": 234, "DFT's_other_packings_above_it_eV_per_molecule": [0.0, 0.08]}], "between_the_densities": {"molecules_per_nm²_with_the_lowest_energy_per_molecule": {"rev-vdW-DF2": 2.25, "r²SCAN+rVV10": 2.25, "optB88-vdW": 2.25, "BEEF-vdW": 2.25}, "one_density_is_within_0.05_eV_of_the_lowest_in_every_method": true, "energy_of_each_added_molecule_eV": {"from 2.25 to 3.38 per nm²": {"rev-vdW-DF2": -2.0, "r²SCAN+rVV10": -2.3, "optB88-vdW": -2.4, "BEEF-vdW": -2.1}}, "note": "An added molecule's energy is a small difference between two layers, which magnifies their errors several times."}, "structure_of_one_layer": {"molecules_per_nm²": 3.38, "cell_Å": [[-11.97, 0.0, 0.0], [-0.67, -7.41, 0.0], [0.0, 0.0, 36.0]], "atoms_Å": ["O -10.29 -0.47 1.00 held", "O -1.96 -6.97 1.45 held", "O -1.88 -3.17 1.54 held", "Zr -8.76 -1.36 1.90 held", "O -4.41 -6.75 1.93 held", "Zr -2.49 -1.11 2.15 held", "Zr -6.33 -7.28 2.43 held", "O -4.52 -1.68 2.14 held", "Zr -5.73 -3.35 2.43 held", "O -0.44 -1.56 2.95 held", "O -6.88 -1.45 3.15 held", "O -9.70 -0.61 3.50 held", "O -2.55 -0.75 4.15", "O -5.94 -7.21 4.52", "O -6.07 -3.39 4.76", "Zr -0.78 -1.63 5.08", "O -2.07 -3.25 5.26", "Zr -6.59 -1.39 5.31", "Zr -9.68 -0.12 5.50", "O -8.54 -1.97 5.61", "Zr -4.17 -7.27 5.79", "O -4.49 -1.84 6.10", "O -5.35 -5.45 6.31", "O -1.78 -0.78 6.67", "O -6.52 -0.87 7.34", "O -9.35 -0.03 7.68", "O -4.45 -7.28 7.95", "Zr -4.87 -1.95 8.20", "O -6.13 -3.52 8.37", "Zr -5.04 -5.35 8.52", "Zr -1.76 -0.45 8.73", "O -0.55 -2.22 8.77", "Zr -7.61 -0.11 8.96", "O -8.55 -2.10 9.01", "O -3.08 -2.01 9.17", "O -5.89 -1.11 9.91", "O -4.64 -4.18 1.00 held", "O -7.61 -3.26 1.45 held", "O -8.20 -6.88 1.54 held", "Zr -3.11 -5.06 1.90 held", "O -10.06 -3.05 1.93 held", "Zr -8.81 -4.81 2.15 held", "Zr -11.98 -3.58 2.43 held", "O -10.84 -5.38 2.14 held", "Zr -12.05 -7.06 2.43 held", "O -6.76 -5.27 2.95 held", "O -1.23 -5.15 3.15 held", "O -4.05 -4.31 3.50 held", "O -8.88 -4.43 4.14", "O -11.60 -3.49 4.53", "O -12.40 -7.10 4.75", "Zr -7.11 -5.34 5.08", "O -8.40 -6.94 5.20", "Zr -0.94 -5.10 5.33", "Zr -4.03 -3.87 5.52", "O -2.89 -5.70 5.57", "Zr -9.83 -3.55 5.79", "O -10.86 -5.53 6.09", "O -10.97 -1.71 6.32", "O -8.13 -4.50 6.67", "O -0.95 -4.68 7.42", "O -3.69 -3.91 7.71", "O -10.23 -3.66 7.91", "Zr -11.15 -5.63 8.25", "O -12.44 -7.23 8.50", "Zr -10.56 -1.63 8.49", "Zr -8.14 -4.10 8.71", "O -6.94 -5.96 8.77", "Zr -1.89 -3.73 8.99", "O -2.97 -5.75 9.53", "O -9.40 -5.66 9.38", "O -12.22 -4.82 9.93", "O -1.82 -3.02 11.17", "C -1.75 -1.84 11.63", "O -1.62 -0.76 10.94", "C -1.75 -1.69 13.14", "C -2.47 -0.43 13.64", "C -2.08 -0.15 15.08", "F -0.72 0.15 15.13", "F -2.28 -1.25 15.88", "C -2.84 1.05 15.72", "F -4.19 0.83 15.57", "F -2.53 2.18 14.99", "C -2.56 1.31 17.23", "F -1.21 1.38 17.43", "F -3.06 0.27 17.96", "C -3.17 2.62 17.83", "F -2.81 2.70 19.13", "F -4.52 2.59 17.76", "F -2.72 3.72 17.19", "H -2.17 -2.60 13.59", "H -0.69 -1.66 13.43", "H -3.56 -0.55 13.58", "H -2.17 0.44 13.04", "O -7.30 -4.01 10.84", "C -6.17 -4.32 11.32", "O -5.20 -4.85 10.66", "C -5.89 -4.06 12.79", "C -6.66 -2.86 13.34", "C -6.27 -2.63 14.79", "F -4.92 -2.32 14.87", "F -6.47 -3.78 15.53", "C -7.06 -1.47 15.48", "F -8.40 -1.70 15.29", "F -6.74 -0.30 14.83", "C -6.81 -1.29 17.01", "F -5.47 -1.20 17.24", "F -7.30 -2.38 17.66", "C -7.48 -0.03 17.65", "F -7.25 -0.05 18.98", "F -8.82 -0.05 17.45", "F -6.98 1.11 17.13", "H -6.16 -4.98 13.34", "H -4.80 -3.94 12.91", "H -7.74 -3.03 13.28", "H -6.43 -1.94 12.78", "O -10.42 -0.93 10.62", "C -9.52 -0.41 11.36", "O -8.28 -0.34 11.07", "C -9.96 0.27 12.65", "C -9.19 1.61 12.76", "C -9.92 2.73 13.47", "F -11.25 2.80 13.06", "F -9.35 3.94 13.10", "C -9.88 2.66 15.02", "F -8.58 2.83 15.40", "F -10.27 1.40 15.39", "C -10.77 3.69 15.79", "F -12.08 3.37 15.59", "F -10.54 4.94 15.29", "C -10.53 3.76 17.33", "F -11.50 4.51 17.89", "F -9.33 4.33 17.60", "F -10.55 2.52 17.89", "H -11.05 0.42 12.61", "H -9.74 -0.39 13.51", "H -8.98 2.00 11.75", "H -8.21 1.47 13.24", "H -3.02 -5.84 10.51", "H -11.97 -4.57 10.84", "H -6.25 -1.74 10.57"]}, "run_times": ["rev-vdW-DF2 relaxation of a molecule in VASP, with the learned potential PET-MAD-S choosing the steps, 2 runs (23 atoms): 776 to 960 s each on 32 vCPUs (AMD EPYC).", "single points of a molecule in VASP, in rev-vdW-DF2, optB88-vdW, BEEF-vdW (23 atoms): 309 s on 32 vCPUs (AMD EPYC).", "single points of a molecule in VASP, in r²SCAN+rVV10 (23 atoms): 320 s on 32 vCPUs (AMD EPYC).", "search over packings with the learned potential PET-MAD-S and D3, 6 runs (105 to 141 atoms): 749 to 1,978 s each on 32 vCPUs (AMD EPYC, Intel Xeon).", "rev-vdW-DF2 relaxation in VASP, with the learned potential PET-MAD-S choosing the steps, 9 runs (59 to 141 atoms): 365 to 2,319 s each on 32 vCPUs (AMD EPYC, Intel Xeon).", "single points in VASP, in rev-vdW-DF2, optB88-vdW, BEEF-vdW, 3 runs (59 to 141 atoms): 475 to 1,320 s each on 32 vCPUs (AMD EPYC, Intel Xeon).", "single points in VASP, in r²SCAN+rVV10, 4 runs (36 to 141 atoms): 521 to 2,798 s each on 32 vCPUs (AMD EPYC, Intel Xeon).", "single points in VASP, in rev-vdW-DF2, with spin, 2 runs (59 to 141 atoms): 500 to 1,528 s each on 32 vCPUs (AMD EPYC, Intel Xeon).", "search over packings with the learned potential PET-MAD-S and D3, 6 runs (47 to 59 atoms): 228 to 486 s each on 16 vCPUs (AMD EPYC, Intel Xeon).", "rev-vdW-DF2 relaxation in VASP, with the learned potential PET-MAD-S choosing the steps, 2 runs (36 atoms): 635 to 823 s each on 16 vCPUs (AMD EPYC).", "single points in VASP, in rev-vdW-DF2, optB88-vdW, BEEF-vdW (36 atoms): 695 s on 16 vCPUs (Intel Xeon)."]}